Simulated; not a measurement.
{"material": "Cmcm ScSi(010) on P-3m1 ThCu₂P₂(10-11)", "family": "metals on semiconductors and insulators", "design": {"substrate": "ThCu2P2", "film": "ScSi", "fit": 1}, "method": "One abrupt interface between two stoichiometric slabs in vacuum, at 0 K, with the film strained to the substrate. Indices are on the axes of each space group's standard setting. Each crystal was relaxed beforehand in r²SCAN+rVV10 in VASP. The learned potential PET-MAD ranked its faces and endings, and with D3 chose the arrangement, and but for magnetic metals and some other magnets set the film's thinning and inner displacements and each slab's far face, which DFT holds as they are. r²SCAN+rVV10 in our DFT code (PAW, 480 eV, dipole correction) relaxed up to 6 Å on each side of the interface, and the same atoms of each slab alone, for up to three pairs of endings. The values are those of the pair with the highest work of separation less the cost of its two cuts, which is the potential's less what the bare slabs gain in DFT. Band edges are those of the unstrained bulk crystals in HSE06, plus any spin–orbit shift from r²SCAN in VASP, lined up by the atoms' potentials in each slab's middle, and followed to the interface along any field there.", "check_against_measurements": {"summary": "The barriers were compared with published measurements on 249 pairs, whatever face was measured and with a pair's two barriers related by its measured gap, and were 0.45 eV off for electrons and 0.53 for holes (root mean square), with the largest misses on wide gaps. Their differences between two substrates under one metal beat predicting none, though for electrons only narrowly without the gaps of over 5 eV, but those between two metals on one substrate didn't: they were 0.44 eV off against 0.38, though 70% of those measured at 0.2 eV or more had the right sign. The works were compared with those of 62 pairs, mostly from liquid drops on ceramics or glass and then raised by 28% (the median by which the solid metals' calculated surface energies exceed their liquids' measured surface tensions), and were 0.76 J/m² too high on average, most of all on nitrides, SiC and diamond, and their differences were worse than predicting none (1.04 against 0.54 J/m²). The dipole is unchecked. Where two metals' barriers were calculated to differ by 0.65 eV or more, the measured difference was typically a third of that, so a ranking of metals is the calculation's, and may not hold in real contacts. The 25 electron barriers that were calculated at 0.6 eV or less, with 1.5 eV or more for holes, were 0.5 eV too low on average. About a fifth of the library was added after this comparison: most of its magnets, ordered alloys and semimetals, every crystal of over 24 atoms, and those with Pr, Nd or a noble gas. Eleven electron barriers with those metals, seven of them Cr's, were then 0.77 eV off, or 0.43 without Cr on BN, which was 2.2 eV too low. Three more were stopped unfinished.", "properties": {"electron barrier": {"bar": "missed, with an error in a change of substrate of 0.63 eV, against a bar of 0.40 and 1.31 for predicting no change", "least_change_taken_as_resolved": "0.65 eV"}, "hole barrier": {"bar": "missed, with an error in a change of substrate of 0.80 eV, against a bar of 0.40 and 1.71 for predicting no change", "least_change_taken_as_resolved": "0.8 eV"}}, "failed": {"a barrier's change between two metals on one substrate": "an error of 0.44 eV, against a bar of 0.40 and 0.38 for predicting no change", "work of separation": "an error in a change of 1.04 J/m², against a bar of 0.45 and 0.54 for predicting no change"}}, "known_limit": "Against measurements of liquid metals on crystals with a gap, this method's works of separation did worse than predicting no change. They are those of ideal, clean faces, and can be many times the measured ones, above all on diamond, SiC and nitrides.", "warnings": ["Nothing tests how far the two crystals would react in time, or whether this interface could be grown. Other faces, endings or oxygen contents can give very different values."], "caution": "Some of these results are doubtful; see the notes after them.", "substrate": {"formula": "ThCu2P2", "space_group": "P-3m1", "lattice_lengths_A": [3.998, 3.998, 6.475], "face": "(10-11)", "cells_in_the_ending": 1, "outer_planes_before_relaxing": "Cu, ThP at 0.8 Å, P at 1.1 Å, Cu at 1.8 Å", "on_the_relaxed_bare_face": "each element's outermost atom lies at a depth of 0.0 Å for P, 0.1 Å for Cu and 0.2 Å for Th", "hse06_gap_eV": 0.35, "r2scan_rvv10_gap_without_spin_orbit_coupling_eV": 0.2, "spin_orbit_coupling_included": true, "bare_ionisation_energy_eV": 4.14, "bare_electron_affinity_eV": 3.79}, "film": {"formula": "ScSi", "space_group": "Cmcm", "lattice_lengths_A": [3.986, 9.885, 3.663], "face": "(010)", "cells_in_the_ending": 1, "outer_planes_before_relaxing": "Sc, Si at 0.6 Å, Si at 2.2 Å, Sc at 2.8 Å", "on_the_relaxed_bare_face": "each element's outermost atom lies at a depth of 0.0 Å for Sc and 0.4 Å for Si", "note": "The lattice lengths are the unstrained crystal's, and the bare levels the strained film's.", "bare_work_function_eV": 2.68}, "fit": "4 cells of ScSi(010) on 2 of ThCu₂P₂(10-11), with [100] along [1-210], in 58.7 Å² and 128 atoms; the film is strained by +0.3% and +0.2% in the plane and +0.1% along its normal", "values": {"electron_barrier_eV": -0.07, "hole_barrier_eV": 0.41, "work_of_separation_J_per_m2": 1.89, "shortest_distance_across_A": 2.38, "interface_dipole_eV": -1.05}, "standard_errors": {"electron_barrier_eV": 0.07, "hole_barrier_eV": 0.07, "interface_dipole_eV": 0.07}, "definitions": {"electron_barrier_eV": "The substrate's conduction edge less the Fermi level.", "hole_barrier_eV": "The Fermi level less the substrate's valence edge.", "work_of_separation_J_per_m2": "The energy to part the interface into two relaxed slabs, with the film still strained.", "shortest_distance_across_A": "The shortest distance between an atom of the substrate and one of the film.", "interface_dipole_eV": "How far joining raises the film's levels against the substrate's, from where a common vacuum level puts them.", "standard_errors": "Rough allowances for tied endings, a field in a slab, charge in r²SCAN's bands or a semimetal's gap on the k-mesh. They aren't statistical, and leave out the method's own error."}, "search": ["the learned potential PET-MAD, with D3's dispersion, relaxed 32 placings, and has a work of separation of 2.33 J/m² for this one", "ThCu₂P₂ ends, before relaxing and in one cell of its face, in Cu, ThP at 0.8 Å, P at 1.1 Å, Cu at 1.8 Å", "ScSi ends, before relaxing and in one cell of its face, in Sc, Si at 0.6 Å, Si at 2.2 Å, Sc at 2.8 Å"], "other_endings": [], "bonding": "shortest distance across 2.38 Å (Si–Cu, the film's atom first); contacts within 1.17 times their covalent radii and 0.7 Å of both atoms' shortest: Si–Cu 3.4 per nm² at 2.38 Å, Sc–P 6.8 per nm² at 2.62–2.73 Å, Sc–Cu 6.8 per nm² at 2.86–2.98 Å, Si–Th 3.4 per nm² at 3.15 Å", "structure": {"cell_A": [[3.998, 0.0, 0.0], [0.0, 14.685, 0.0], [0.0, 0.0, 50.4]], "symbols": "Cu P Th P Cu Cu P Th P Cu Cu P Th P Cu Cu P Th P Cu Cu P Th P Cu Cu P Th P Cu Cu P Th P Cu Cu P Th P Cu Cu P Th P Cu Cu P Th P Cu Cu P Th P Cu Cu P Th P Cu Cu P Th P Cu Cu P Th P Cu Cu P Th P Cu Cu P Th P Cu Sc Si Si Sc Sc Si Si Sc Sc Si Si Sc Sc Si Si Sc Sc Si Si Sc Sc Si Si Sc Sc Si Si Sc Sc Si Si Sc Sc Si Si Sc Sc Si Si Sc Sc Si Si Sc Sc Si Si Sc", "substrate_atoms": 80, "positions_from_the_learned_potential_A": [[2.0, 0.14, 7.08], [4.0, 1.21, 6.94], [2.0, 3.19, 7.18], [3.99, 5.23, 7.34], [2.0, 6.33, 8.16], [0.0, 1.77, 9.3], [2.0, 2.85, 9.97], [4.0, 4.92, 10.21], [2.0, 6.98, 10.42], [2.0, 0.72, 11.12], [2.0, 3.35, 12.32], [0.0, 4.44, 13.05], [2.0, 6.52, 13.25], [2.0, 1.26, 13.44], [0.0, 2.35, 14.17], [4.0, 4.99, 15.38], [2.0, 6.07, 16.1], [2.0, 0.81, 16.3], [4.0, 2.89, 16.5], [2.0, 3.98, 17.22], [2.0, 6.62, 18.43], [2.0, 0.36, 19.16], [0.0, 2.45, 19.35], [2.0, 4.53, 19.55], [0.0, 5.61, 20.28], [2.0, 0.91, 21.48], [0.0, 2.0, 22.21], [2.0, 4.08, 22.41], [4.0, 6.16, 22.6], [2.0, 7.25, 23.33], [3.89, 2.55, 24.49], [1.87, 3.6, 25.23], [3.86, 5.68, 25.48], [0.18, 0.41, 25.62], [2.23, 1.46, 26.33], [1.8, 4.18, 27.48], [3.72, 5.17, 28.33], [0.39, 14.67, 28.48], [2.42, 2.09, 28.58], [0.5, 3.11, 29.39], [4.0, 7.48, 7.08], [2.0, 8.55, 6.94], [4.0, 10.54, 7.18], [2.0, 12.58, 7.34], [4.0, 13.67, 8.16], [2.0, 9.12, 9.3], [4.0, 10.19, 9.97], [2.0, 12.26, 10.21], [4.0, 14.33, 10.42], [0.0, 8.06, 11.12], [4.0, 10.7, 12.32], [2.0, 11.78, 13.05], [0.0, 13.87, 13.25], [4.0, 8.6, 13.44], [2.0, 9.69, 14.17], [2.0, 12.33, 15.38], [0.0, 13.42, 16.1], [0.0, 8.16, 16.3], [2.0, 10.24, 16.5], [0.0, 11.32, 17.22], [4.0, 13.96, 18.43], [0.0, 7.71, 19.16], [2.0, 9.79, 19.35], [4.0, 11.87, 19.55], [2.0, 12.96, 20.28], [4.0, 8.25, 21.48], [2.0, 9.34, 22.21], [0.0, 11.42, 22.41], [2.0, 13.5, 22.6], [0.0, 14.59, 23.33], [2.11, 9.89, 24.49], [0.13, 10.94, 25.22], [2.14, 13.02, 25.48], [1.81, 7.76, 25.62], [3.76, 8.8, 26.33], [0.21, 11.51, 27.47], [2.27, 12.51, 28.33], [1.61, 7.33, 28.48], [3.57, 9.44, 28.58], [1.5, 10.46, 29.39], [3.0, 10.76, 43.46], [1.0, 12.59, 43.02], [1.0, 10.75, 41.43], [3.0, 12.59, 40.83], [1.0, 10.75, 38.68], [3.0, 12.59, 38.1], [3.0, 10.75, 36.5], [1.0, 12.59, 35.92], [3.02, 10.76, 33.77], [0.98, 12.62, 33.16], [1.05, 10.75, 31.7], [2.91, 12.57, 30.92], [3.0, 14.43, 43.46], [1.0, 1.58, 43.02], [1.0, 14.43, 41.43], [3.0, 1.57, 40.83], [1.0, 14.42, 38.68], [3.0, 1.57, 38.1], [3.0, 14.42, 36.5], [1.0, 1.57, 35.92], [2.95, 14.41, 33.77], [0.93, 1.55, 33.2], [0.87, 14.41, 31.57], [2.85, 1.57, 31.08], [3.0, 3.41, 43.46], [1.0, 5.25, 43.02], [1.0, 3.41, 41.43], [3.0, 5.25, 40.83], [1.0, 3.41, 38.68], [3.0, 5.25, 38.1], [3.0, 3.41, 36.5], [1.0, 5.25, 35.92], [2.97, 3.42, 33.77], [1.02, 5.27, 33.16], [0.95, 3.41, 31.7], [3.09, 5.23, 30.92], [3.0, 7.08, 43.46], [1.0, 8.92, 43.02], [1.0, 7.08, 41.43], [3.0, 8.92, 40.83], [1.0, 7.08, 38.68], [3.0, 8.92, 38.1], [3.0, 7.08, 36.5], [1.0, 8.92, 35.92], [3.05, 7.07, 33.77], [1.06, 8.89, 33.2], [1.12, 7.07, 31.57], [3.15, 8.91, 31.08]], "relaxed_positions_A": [[2.0, 0.14, 7.08], [4.0, 1.21, 6.94], [2.0, 3.19, 7.18], [3.99, 5.23, 7.34], [2.0, 6.33, 8.16], [0.0, 1.77, 9.3], [2.0, 2.85, 9.97], [4.0, 4.92, 10.21], [2.0, 6.98, 10.42], [2.0, 0.72, 11.12], [2.0, 3.35, 12.32], [0.0, 4.44, 13.05], [2.0, 6.52, 13.25], [2.0, 1.26, 13.44], [0.0, 2.35, 14.17], [4.0, 4.99, 15.38], [2.0, 6.07, 16.1], [2.0, 0.81, 16.3], [4.0, 2.89, 16.5], [2.0, 3.98, 17.22], [2.0, 6.62, 18.43], [2.0, 0.36, 19.16], [0.0, 2.45, 19.35], [2.0, 4.53, 19.55], [0.0, 5.61, 20.28], [2.0, 0.91, 21.48], [0.0, 2.0, 22.21], [2.0, 4.08, 22.41], [4.0, 6.16, 22.6], [2.0, 7.25, 23.33], [3.91, 2.53, 24.51], [1.88, 3.59, 25.25], [3.87, 5.69, 25.47], [0.18, 0.44, 25.64], [2.23, 1.5, 26.35], [1.82, 4.18, 27.51], [3.72, 5.21, 28.37], [0.36, 14.7, 28.49], [2.42, 2.09, 28.62], [0.51, 3.16, 29.42], [4.0, 7.48, 7.08], [2.0, 8.55, 6.94], [4.0, 10.54, 7.18], [2.0, 12.58, 7.34], [4.0, 13.67, 8.16], [2.0, 9.12, 9.3], [4.0, 10.19, 9.97], [2.0, 12.26, 10.21], [4.0, 14.33, 10.42], [0.0, 8.06, 11.12], [4.0, 10.7, 12.32], [2.0, 11.78, 13.05], [0.0, 13.87, 13.25], [4.0, 8.6, 13.44], [2.0, 9.69, 14.17], [2.0, 12.33, 15.38], [0.0, 13.42, 16.1], [0.0, 8.16, 16.3], [2.0, 10.24, 16.5], [0.0, 11.32, 17.22], [4.0, 13.96, 18.43], [0.0, 7.71, 19.16], [2.0, 9.79, 19.35], [4.0, 11.87, 19.55], [2.0, 12.96, 20.28], [4.0, 8.25, 21.48], [2.0, 9.34, 22.21], [0.0, 11.42, 22.41], [2.0, 13.5, 22.6], [0.0, 14.59, 23.33], [2.09, 9.87, 24.51], [0.12, 10.93, 25.25], [2.13, 13.03, 25.47], [1.82, 7.78, 25.64], [3.76, 8.85, 26.35], [0.18, 11.52, 27.51], [2.28, 12.56, 28.37], [1.64, 7.36, 28.49], [3.58, 9.43, 28.62], [1.48, 10.5, 29.42], [3.0, 10.77, 43.55], [1.0, 12.6, 43.1], [1.0, 10.77, 41.51], [3.0, 12.6, 40.92], [1.0, 10.77, 38.76], [3.0, 12.6, 38.18], [3.0, 10.77, 36.59], [1.0, 12.6, 36.01], [3.03, 10.77, 33.83], [0.99, 12.63, 33.23], [1.07, 10.77, 31.74], [2.93, 12.55, 31.02], [3.0, 14.44, 43.55], [1.0, 1.59, 43.1], [1.0, 14.44, 41.51], [3.0, 1.59, 40.92], [1.0, 14.44, 38.76], [3.0, 1.59, 38.18], [3.0, 14.44, 36.59], [1.0, 1.59, 36.01], [2.95, 14.42, 33.82], [0.93, 1.56, 33.27], [0.89, 14.43, 31.58], [2.85, 1.63, 31.17], [3.0, 3.43, 43.55], [1.0, 5.26, 43.1], [1.0, 3.42, 41.51], [3.0, 5.26, 40.92], [1.0, 3.42, 38.76], [3.0, 5.26, 38.18], [3.0, 3.42, 36.59], [1.0, 5.26, 36.01], [2.97, 3.43, 33.83], [1.01, 5.28, 33.23], [0.93, 3.42, 31.74], [3.06, 5.21, 31.02], [3.0, 7.1, 43.55], [1.0, 8.93, 43.1], [1.0, 7.1, 41.51], [3.0, 8.93, 40.92], [1.0, 7.09, 38.76], [3.0, 8.93, 38.18], [3.0, 7.09, 36.59], [1.0, 8.93, 36.01], [3.04, 7.08, 33.82], [1.07, 8.9, 33.27], [1.11, 7.08, 31.58], [3.14, 8.97, 31.17]], "largest_force_eV_per_A": 0.026}, "notes_on_the_results": {"warnings": ["A negative barrier's size isn't reliable, since the edges were corrected after the charge had settled, and the k-mesh misses the band's extremum. It means that there is little or no barrier, and that the other is about the gap."]}, "run_times": ["structure search with the learned potential PET-MAD and D3 (128 atoms): 185 s on 16 vCPUs (AMD EPYC).", "r²SCAN+rVV10 potentials and edges of a bulk crystal in our DFT code (5 atoms): 8 s on 16 vCPUs (AMD EPYC).", "HSE06 band edges of a bulk crystal in our DFT code (5 atoms): 13 s on 16 vCPUs (Intel Xeon).", "r²SCAN+rVV10 relaxation of a slab in our DFT code, 3 runs (48 to 128 atoms): 74 to 399 s each on 16 vCPUs (Intel Xeon).", "r²SCAN+rVV10 single point of a slab in our DFT code, 3 runs (48 to 128 atoms): 26 to 398 s each on 16 vCPUs (Intel Xeon)."]}